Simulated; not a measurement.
{"formula": "Cm2CF2", "space_group": "P-3m1", "property": "altermagnetism and spin splitting", "method": {"name": "r²SCAN", "program": "dft", "known_error": "Its classing of a given order agreed with a second analysis for all 137 antiferromagnets in our tests, so it is as sure as the calculated order and structure."}, "notes": ["The values leave out spin–orbit coupling.", "The remaining notes are on the crystal's structure and ground state.", "Nearly all the compounds of Cm from which the hull is built are copies of like elements' compounds, so a missing competing phase is likelier than usual.", "The gap in r²SCAN is typically 20 to 30% too narrow, by our tests.", "With spin–orbit coupling a gap in r²SCAN is usually too narrow, so it needn't be nearer the real one than the gap without.", "r²SCAN can choose the wrong magnetic order, or give one to a crystal that really has none."], "structure": {"cell": {"a": 3.788, "c": 6.557}, "sites": [["Cm", "2d", "1/3", "2/3", 0.2129], ["C", "1a", 0, 0, 0], ["F", "2d", "1/3", "2/3", 0.6116]], "relaxed_in": "r²SCAN", "starting_structure": "a guess, made by putting other elements into another crystal's structure, with its cell estimated from like compounds, by learned potentials and a fit to DFT's volumes"}, "values": {"is_altermagnet": false, "largest_spin_moment_within_a_sphere_μB": 6.5}, "ground_state": {"method": "r²SCAN", "program": "dft", "energy_above_hull_meV_per_atom": 0, "magnetic_order": "antiferromagnetic"}, "notes_on_the_results": {"notes": ["In the calculated order, spins are opposed in 1/3 of the Cm–Cm pairs at 3.55 Å and in 2/3 at 3.79 Å. The real crystal's pattern can be another.", "It isn't an altermagnet, since a translation takes one spin's atoms to the other's, which makes the two spins' bands the same at every k-point. None of the orders that were searched is one."]}}